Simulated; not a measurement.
{"series": "Guests in Nb₄N₃, on the N site", "what_changes": "the guest", "about": "These values are gathered from the members' own records, and the series may have further members that aren't given here. A pair of members is compared in the methods that have both. The methods disagree on it if two put it in opposite orders, each by more than any stated margin, and it's otherwise too close to tell if one is within that margin. Signs are counted likewise. A percentage is null where the mean size is within the margin. Agreement between methods doesn't show that they're right.", "quantities": [{"quantity": "the solution energy from the guest's element, with the replaced atom going to its own pure element, in eV", "methods_and_checks": ["Calculated in the DFT code at 0 K, at r²SCAN's structures, which began from a learned potential's search. The other methods are single points. These solution energies haven't been checked against measurements."], "members": [{"member": "Be", "r²SCAN": 4.03, "PBEsol": 4.17, "RPBE": 3.24, "optB86b-vdW": 4.09}, {"member": "Al", "r²SCAN": 7.46, "PBEsol": 7.58, "RPBE": 6.56, "optB86b-vdW": 7.38}, {"member": "Si", "r²SCAN": 5.44, "PBEsol": 5.44, "RPBE": 4.58, "optB86b-vdW": 5.43}, {"member": "Mn", "r²SCAN": 6.58, "PBEsol": 6.28, "RPBE": 5.47, "optB86b-vdW": 6.15}, {"member": "Fe", "r²SCAN": 6.04, "PBEsol": 5.57, "RPBE": 4.85, "optB86b-vdW": 5.49}, {"member": "Co", "r²SCAN": 5.38, "PBEsol": 5.18, "RPBE": 4.42, "optB86b-vdW": 5.12}, {"member": "Ni", "r²SCAN": 5.01, "PBEsol": 5.04, "RPBE": 4.24, "optB86b-vdW": 4.93}, {"member": "Cu", "r²SCAN": 5.79, "PBEsol": 5.92, "RPBE": 5.09, "optB86b-vdW": 5.81}, {"member": "Zn", "r²SCAN": 6.39, "PBEsol": 6.53, "RPBE": 5.74, "optB86b-vdW": 6.41}, {"member": "Ga", "r²SCAN": 6.37, "PBEsol": 6.49, "RPBE": 5.73, "optB86b-vdW": 6.41}, {"member": "Ge", "r²SCAN": 5.97, "PBEsol": 6.02, "RPBE": 5.27, "optB86b-vdW": 5.96}, {"member": "Ru", "r²SCAN": 7.37, "PBEsol": 7.48, "RPBE": 6.44, "optB86b-vdW": 7.34}, {"member": "Pd", "r²SCAN": 6.84, "PBEsol": 6.94, "RPBE": 6.01, "optB86b-vdW": 6.77}, {"member": "Ag", "r²SCAN": 8.65, "PBEsol": 8.7, "RPBE": 7.82, "optB86b-vdW": 8.52}, {"member": "Cd", "r²SCAN": 9.59, "PBEsol": 9.69, "RPBE": 8.86, "optB86b-vdW": 9.49}, {"member": "In", "r²SCAN": 9.98, "PBEsol": 10.12, "RPBE": 9.29, "optB86b-vdW": 9.95}, {"member": "Sn", "r²SCAN": 9.84, "PBEsol": 9.91, "RPBE": 8.99, "optB86b-vdW": 9.74}, {"member": "Sb", "r²SCAN": 9.26, "PBEsol": 9.27, "RPBE": 8.37, "optB86b-vdW": 9.15}, {"member": "Os", "r²SCAN": 8.29, "PBEsol": 8.47, "RPBE": 7.33, "optB86b-vdW": 8.25}, {"member": "Ir", "r²SCAN": 7.02, "PBEsol": 7.28, "RPBE": 6.17, "optB86b-vdW": 7.03}, {"member": "Pt", "r²SCAN": 6.6, "PBEsol": 6.84, "RPBE": 5.79, "optB86b-vdW": 6.62}, {"member": "Au", "r²SCAN": 7.94, "PBEsol": 8.13, "RPBE": 7.14, "optB86b-vdW": 7.92}, {"member": "Bi", "r²SCAN": 11.2, "PBEsol": 11.17, "RPBE": 10.3, "optB86b-vdW": 11.03}], "agreement": {"margin": 0.05, "PBEsol against r²SCAN": {"on_each_member's_sign": {"agree": 23, "disagree": 0}, "on_each_pair's_order": {"agree": 247, "disagree": 4, "too_close_to_tell": 2}, "mean_difference": 0.0513, "mean_absolute_difference_as_percent_of_the_mean_size": 1.9, "mean_absolute_difference_in_changes_between_members_as_percent_of_their_mean_size": 8.1}, "RPBE against r²SCAN": {"on_each_member's_sign": {"agree": 23, "disagree": 0}, "on_each_pair's_order": {"agree": 246, "disagree": 4, "too_close_to_tell": 3}, "mean_difference": -0.841, "mean_absolute_difference_as_percent_of_the_mean_size": 11.6, "mean_absolute_difference_in_changes_between_members_as_percent_of_their_mean_size": 7.2}, "optB86b-vdW against r²SCAN": {"on_each_member's_sign": {"agree": 23, "disagree": 0}, "on_each_pair's_order": {"agree": 246, "disagree": 4, "too_close_to_tell": 3}, "mean_difference": -0.0891, "mean_absolute_difference_as_percent_of_the_mean_size": 1.4, "mean_absolute_difference_in_changes_between_members_as_percent_of_their_mean_size": 6.9}}}]}